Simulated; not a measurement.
{"series": "Pairs of a vacancy of Si with a defect between the sites in 4H-SiC, at the charge -1", "what_changes": "the partner", "about": "These values are gathered from the members' own records, and the series may have further members that aren't given here. A pair of members is compared in the methods that have both. The methods disagree on it if two put it in opposite orders, each by more than any stated margin, and it's otherwise too close to tell if one is within that margin. Signs are counted likewise. A percentage is null where the mean size is within the margin. Agreement between methods doesn't show that they're right.", "quantities": [{"quantity": "the relaxation volume with the Fermi level tied to the valence band's edge, in Å³", "methods_and_checks": ["Plane-wave PAW DFT, from supercells' stresses, with each method on its own lattice. Against measurements, and as a share of their mean size, HSE06 missed the volumes of 12 dopants in Si, Ge, GaAs and diamond by 20% on average, the pressure shifts of 16 levels in Si, Ge, GaAs and InP by 19%, and the traceless dipoles of 6 defects in Si and diamond by 26%, with every clear sign right. Most of those levels' shifts are largely the band's own. No other host was checked, and so no oxide or nitride."], "members": [{"member": "an interstitial F", "HSE06": 7.2, "DD-r²SCAN": 7.1, "r²SCAN": 7.1}, {"member": "an interstitial H", "HSE06": 3.0, "DD-r²SCAN": 3.0, "r²SCAN": 3.0}, {"member": "an interstitial O", "HSE06": 1.3, "DD-r²SCAN": 1.5, "r²SCAN": 1.5}], "agreement": {"margin": 0.7, "all methods": {"on_each_member's_sign": {"agree": 3, "disagree": 0}, "on_each_pair's_order": {"agree": 3, "disagree": 0}}, "DD-r²SCAN against HSE06": {"on_each_member's_sign": {"agree": 3, "disagree": 0}, "on_each_pair's_order": {"agree": 3, "disagree": 0}, "mean_difference": 0.0333, "mean_absolute_difference_as_percent_of_the_mean_size": 2.6, "mean_absolute_difference_in_changes_between_members_as_percent_of_their_mean_size": 5.1}, "r²SCAN against HSE06": {"on_each_member's_sign": {"agree": 3, "disagree": 0}, "on_each_pair's_order": {"agree": 3, "disagree": 0}, "mean_difference": 0.0333, "mean_absolute_difference_as_percent_of_the_mean_size": 2.6, "mean_absolute_difference_in_changes_between_members_as_percent_of_their_mean_size": 5.1}}}]}